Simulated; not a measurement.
{"reaction": "Ir(acac)(CO)2 + Zn(C2H5)2 → Ir(C2H5)(CO)2 + Zn(C2H5)(acac)", "what": "Exchange of ligands in the gas: acac on Ir changes places with C2H5 on the Zn of Zn(C2H5)2.", "abbreviations": {"acac": "acetylacetonate, C5H7O2"}, "about": "One reaction of two uncharged molecules in the gas. The first is a precursor for atomic layer or chemical vapour deposition, a fragment of one or the product of its earlier exchanges, and the other a co-reactant, etchant, by-product or radical that it may meet. Such reactions run where doses overlap, and are only analogues of those on a surface. The reaction was listed by rule, so the same pair may react faster in another way, and its molecules may never have been made. Each is taken as a monomer, though some, such as BH3 and many of Al's, dimerise. Formulas show which atoms are joined, and no multiple bonds.", "method": {"program": "PySCF 2.15.1, in Gaussian basis sets with density fitting. Elements beyond Kr have scalar-relativistic core potentials, and lighter ones no relativity.", "search": "The learned potential OrbMol-v2 searched each molecule's shapes, conformers and spins. It sought the path from random guesses with the bonds half made, and by drawing the free molecules together, and followed each saddle down on both sides. Isomers of one complex are taken to interconvert freely.", "structures": "The lowest few forms of each molecule and the lowest path's saddles were relaxed in ωB97X-D3(BJ), in def2-TZVP with def2-SVP on C and H. So were that path's intermediates, and the reactants' complex and the deepest one where the potential binds them by over 34 kJ/mol, in one whole spin. That functional also gave the harmonic vibrations (by finite differences), the dipoles, the Mayer bond orders and the Hirshfeld charges, whose free atoms are spherical, spin-restricted Hartree–Fock ones.", "energies": "Single points on those structures in def2-TZVPD, with no counterpoise correction. ωB97M-V is the main method, and each molecule has the spin that is lowest in it. Open shells are unrestricted, and so is a singlet saddle, pair's complex or molecule with a partly filled d shell, where ωB97X-D3(BJ) finds that lower. Those states were tested for stability only in that functional, from which the others start. The d⁰ molecules of Cr, Ru and Os were tested too, unless a doubt says otherwise, but are taken as open shells only where all four functionals prefer that by 8 kJ/mol or more, since exact exchange favours it. Other singlet molecules are restricted and untested. r²SCAN has no exact exchange, and usually puts barriers too low. Spin–orbit coupling is left out, but for the levels of free O, OH and halogen atoms, which are from separate first-order PBE0 runs in our DFT code.", "thermal_terms": "Ideal gases at 1 bar, of rigid rotors with unscaled harmonic vibrations, each in one conformer. The entropy of modes under about 100 cm⁻¹ is damped by Grimme's formula. All the methods share these terms."}, "known_errors": ["Against measurements on small molecules, ωB97M-V missed three of our five marks. Its reaction enthalpies are off by 7 kJ/mol on average (8%) in 27 cases with no transition metal, which passed, and by 20 (24%) in 14 with one, which missed. Its 16 rates of abstraction are off threefold on average, which passed. Its 12 other rates are off twentyfold, and their changes between like cases by 106%, which missed. The worst are its only two of transition metals: Ti(NMe2)4 with NH3 is ten million times too slow, for no known reason, and Fe(CO)4 with H2, which changes spin, 20,000 times too fast. Its 20 activation energies are off by 7 kJ/mol (42%), which missed. In that order CCSD(T), which lacks that Ti case, is off by 6%, 16%, elevenfold, eightfold and 21%. Four more cases have no calculated rate. Nearly all the rates are of silanes and germanes, and none is of Mo, W, Ru, Rh or Ir, nor of an exchange between centres, a silylation, an addition to an oxo or a transfer of O.", "In 47 random cases with a rate, most of them small, a separate search from other random starts gave one over ten times higher in 1 (2%), by 300,000 times, and over ten times lower in 2.", "DFT refines only the potential's lowest saddle for a stage, unless that fails. "], "molecules": {"Ir(acac)(CO)2": {"spin": "singlet", "reacting_bonds": ["Ir–O 2.04 Å, order 0.47; summed over that group's 2 donor atoms, 0.94"], "charges_e": ["Ir +0.09"], "dipole_D": 4.24, "symmetry_number": 2}, "Zn(C2H5)2": {"spin": "singlet", "reacting_bonds": ["Zn–C 1.96 Å, order 0.97"], "charges_e": ["Zn +0.48"], "dipole_D": 0.13, "symmetry_number": 2}, "Ir(C2H5)(CO)2": {"spin": "singlet", "reacting_bonds": ["Ir–C 2.08 Å, order 0.79"], "charges_e": ["Ir -0.02"], "dipole_D": 3.21, "symmetry_number": 1}, "Zn(C2H5)(acac)": {"spin": "singlet", "reacting_bonds": ["Zn–O 1.95 Å, order 0.51; summed over that group's 2 donor atoms, 1.01"], "charges_e": ["Zn +0.51"], "dipole_D": 3.21, "symmetry_number": 1}}, "reaction_enthalpy_at_298_K_kJ_mol": {"ωB97M-V": 18.6, "PW6B95-D3(BJ)": 17.7, "PBE0-D3(BJ)": 19.2, "r²SCAN-D4": 23.3, "range": "5.6 kJ/mol, 28% of their mean size", "signs": "agree"}, "of_which_zero_point_kJ_mol": -4.2, "reaction_entropy_at_298_K_J_mol_K": 7.5, "ωB97M-V_reaction_free_energy_at_1_bar_kJ_mol": {"100 °C": 15.7, "200 °C": 14.7, "300 °C": 13.7, "400 °C": 12.7}, "paths": [{"whole_spin": "singlet", "tries": 352, "path": "The lowest that one search found, which DFT didn't confirm whole, so it has no rate. A lower one may exist.", "another_search": "Those tries were in two searches, of which the other gave a path that DFT didn't confirm whole.", "stages": [{"no_saddle_in_DFT": "The potential has one between the reactants' complex and the products' complex. DFT converged no saddle from it.", "electronic_energy_of_the_potentials_saddle_over_the_free_reactants_kJ_mol": {"ωB97M-V": -22.5, "PW6B95-D3(BJ)": -18.6, "PBE0-D3(BJ)": -18.8, "r²SCAN-D4": -20.8, "range": "3.9 kJ/mol, 19% of their mean size", "signs": "agree"}}], "lowest_complexes_found": [{"what": "the products' complex", "enthalpy_over_the_free_reactants_at_298_K_kJ_mol": {"ωB97M-V": -49.0, "PW6B95-D3(BJ)": -48.1, "PBE0-D3(BJ)": -44.3, "r²SCAN-D4": -48.1, "range": "4.7 kJ/mol, 10% of their mean size", "signs": "agree"}, "entropy_at_298_K_J_mol_K": -171.7, "parting": ["Ir–O 2.13 Å, order 0.19", "Zn–C 2.91 Å, order 0.09"], "forming": ["Ir–C 2.13 Å, order 0.82", "Zn–O 2.00 Å, order 0.44; summed over that group's 2 donor atoms, 0.80"], "other_bonds_between_the_two": ["Ir–Zn 2.80 Å, order 0.12"], "charge_on_the_first_reactants_atoms_e": -0.08}]}], "doubts": ["Some of these results are doubtful; see the notes after them."], "notes_on_the_results": {"doubts": ["On the potential the singlet saddle's descent towards the reactants stops in a strained form, about 29 kJ/mol over them. The way between the two wasn't sought, so the barrier may be higher."]}, "run_times": ["search over shapes, conformers and spins, with the learned potential OrbMol-v2, 4 runs (12 to 22 atoms): 30 to 107 s each on 4 vCPUs (AMD EPYC, Intel Xeon).", "ωB97X-D3(BJ) relaxations and vibrations, and single points in four functionals, in PySCF (19 atoms): 1,615 s on 16 vCPUs (AMD EPYC).", "ωB97X-D3(BJ) relaxations and vibrations, and single points in four functionals, in PySCF, 3 runs (12 to 22 atoms): 303 to 2,229 s each on 8 vCPUs (AMD EPYC).", "search for a reaction's path, with the learned potential OrbMol-v2, 3 runs (34 atoms): 1,303 to 3,599 s each on 16 vCPUs (AMD EPYC, Intel Xeon).", "ωB97X-D3(BJ) saddle search and vibrations, and single points in four functionals, in PySCF, 2 runs (34 atoms): 15,299 to 41,496 s each on 32 vCPUs (AMD EPYC, Intel Xeon).", "ωB97X-D3(BJ) relaxation of a complex, its vibrations, and single points in four functionals, in PySCF, 2 runs (34 atoms): 8,654 to 13,834 s each on 32 vCPUs (AMD EPYC, Intel Xeon)."]}